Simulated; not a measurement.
{"step": "NH* + O* → OH* + N*", "face": "NiSi(111)", "method": "r²SCAN+rVV10 single points in two plane-wave PAW programs, our DFT code and VASP 6.6.1 (at 600 eV, mostly on its GW or hard potentials, with real-space projectors and from a rough start in RPBE), on a saddle and the minima on its two sides, as rev-vdW-DF2 made them from a learned potential's path. They share the slab of 90 atoms, the k-mesh and the smearing. Both values are without spin, so that they can be compared. rev-vdW-DF2 found no moment at the saddle, though r²SCAN may have a lower, magnetic state. The minima needn't be the lowest states of the reactants and products, and a star marks what is adsorbed. This tests the programs, and says nothing of the functional's own error.", "bonded": {"before": "N to 2 Si; O to 1 Si", "top": "N to 2 Si; O to 1 Si", "after": "N to 2 Si; O to 1 Si"}, "top_above_the_minimum_before_it_eV": {"our DFT code": 0.126, "VASP": 0.117, "difference": "0.009 eV, 7.4% of their mean size"}, "top_above_the_minimum_after_it_eV": {"our DFT code": 0.299, "VASP": 0.301, "difference": "0.002 eV, 0.7% of their mean size"}, "run_times": ["r²SCAN+rVV10 single point on a slab in our DFT code, with a search for lower electronic states, 3 runs (93 atoms): 169 to 214 s each on 16 vCPUs (AMD EPYC)."]}